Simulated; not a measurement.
{"series": "Covers on the 0.72 nm (100) film of Cu (fcc)", "what_changes": "the element on its upper face, at 7.8 atoms per nm²", "about": "These values are gathered from the members' own records, and the series may have further members that aren't given here. A pair of members is compared in the methods that have both. The methods disagree on it if two put it in opposite orders, each by more than any stated margin, and it's otherwise too close to tell if one is within that margin. Signs are counted likewise. A percentage is null where the mean size is within the margin. Agreement between methods doesn't show that they're right.", "quantities": [{"quantity": "the change in the ballistic conductance along [011], in % of the bare film's", "methods_and_checks": ["Plane-wave DFT in VASP, for perfect, free-standing cuts through the crystal, relaxed in r²SCAN, and scaled to each other method's lattice. The cover has one atom in every 2 repeats of the bare film, or 7.8 per nm². It's perfectly ordered, so it changes the bands but scatters nothing. Its atoms lie 3.6 Å apart, in rows that are 3.6 Å apart and run at 45° to [011] and 0° to [001]. Sizes are nominal. The ballistic conductance counts the open channels at 300 K, and isn't a resistivity. It hasn't been checked against measurements."], "members": [{"member": "Cl", "r²SCAN": -35.0, "PBEsol": -34.0, "RPBE": -36.0}, {"member": "F", "r²SCAN": -49.0, "PBEsol": -49.0, "RPBE": -48.0}, {"member": "H", "r²SCAN": -47.0, "PBEsol": -45.0, "RPBE": -47.0}, {"member": "N", "note": "In r²SCAN the cover is unstable to its molecules at this coverage.", "r²SCAN": -56.0, "PBEsol": -54.0, "RPBE": -57.0}, {"member": "O", "r²SCAN": -30.0, "PBEsol": -30.0, "RPBE": -28.0}], "agreement": {"margin": 3.0, "all methods": {"on_each_member's_sign": {"agree": 5, "disagree": 0}, "on_each_pair's_order": {"agree": 9, "disagree": 0, "too_close_to_tell": 1}}, "PBEsol against r²SCAN": {"on_each_member's_sign": {"agree": 5, "disagree": 0}, "on_each_pair's_order": {"agree": 9, "disagree": 0, "too_close_to_tell": 1}, "mean_difference": 1.0, "mean_absolute_difference_as_percent_of_the_mean_size": 2.3, "mean_absolute_difference_in_changes_between_members_as_percent_of_their_mean_size": 9.1}, "RPBE against r²SCAN": {"on_each_member's_sign": {"agree": 5, "disagree": 0}, "on_each_pair's_order": {"agree": 9, "disagree": 0, "too_close_to_tell": 1}, "mean_difference": 0.2, "mean_absolute_difference_as_percent_of_the_mean_size": 2.3, "mean_absolute_difference_in_changes_between_members_as_percent_of_their_mean_size": 12.1}}}, {"quantity": "the change in the ballistic conductance along [001], in % of the bare film's", "methods_and_checks": ["Plane-wave DFT in VASP, for perfect, free-standing cuts through the crystal, relaxed in r²SCAN, and scaled to each other method's lattice. The cover has one atom in every 2 repeats of the bare film, or 7.8 per nm². It's perfectly ordered, so it changes the bands but scatters nothing. Its atoms lie 3.6 Å apart, in rows that are 3.6 Å apart and run at 45° to [011] and 0° to [001]. Sizes are nominal. The ballistic conductance counts the open channels at 300 K, and isn't a resistivity. It hasn't been checked against measurements."], "members": [{"member": "Cl", "r²SCAN": -33.0, "PBEsol": -33.0, "RPBE": -35.0}, {"member": "F", "r²SCAN": -45.0, "PBEsol": -45.0, "RPBE": -45.0}, {"member": "H", "r²SCAN": -44.0, "PBEsol": -42.0, "RPBE": -45.0}, {"member": "N", "note": "In r²SCAN the cover is unstable to its molecules at this coverage.", "r²SCAN": -50.0, "PBEsol": -48.0, "RPBE": -52.0}, {"member": "O", "r²SCAN": -32.0, "PBEsol": -32.0, "RPBE": -31.0}], "agreement": {"margin": 3.0, "all methods": {"on_each_member's_sign": {"agree": 5, "disagree": 0}, "on_each_pair's_order": {"agree": 7, "disagree": 0, "too_close_to_tell": 3}}, "PBEsol against r²SCAN": {"on_each_member's_sign": {"agree": 5, "disagree": 0}, "on_each_pair's_order": {"agree": 7, "disagree": 0, "too_close_to_tell": 3}, "mean_difference": 0.8, "mean_absolute_difference_as_percent_of_the_mean_size": 2.0, "mean_absolute_difference_in_changes_between_members_as_percent_of_their_mean_size": 12.5}, "RPBE against r²SCAN": {"on_each_member's_sign": {"agree": 5, "disagree": 0}, "on_each_pair's_order": {"agree": 8, "disagree": 0, "too_close_to_tell": 2}, "mean_difference": -0.8, "mean_absolute_difference_as_percent_of_the_mean_size": 2.9, "mean_absolute_difference_in_changes_between_members_as_percent_of_their_mean_size": 16.7}}}]}